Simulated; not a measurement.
{"material": "Fm-3m Pd(100) on Im-3 IrAs₃(100)", "family": "metals on semiconductors and insulators", "design": {"substrate": "IrAs3", "film": "Pd", "fit": 1}, "method": "One abrupt interface between two stoichiometric slabs in vacuum, at 0 K, with the film strained to the substrate. Indices are on the axes of each space group's standard setting. Each crystal was relaxed beforehand in r²SCAN+rVV10 in VASP. The learned potential PET-MAD ranked its faces and endings, and with D3 chose the arrangement, and but for magnetic metals and some other magnets set the film's thinning and inner displacements and each slab's far face, which DFT holds as they are. r²SCAN+rVV10 in our DFT code (PAW, 480 eV, dipole correction) relaxed up to 6 Å on each side of the interface, and the same atoms of each slab alone, for up to three pairs of endings. The values are those of the pair with the highest work of separation less the cost of its two cuts, which is the potential's less what the bare slabs gain in DFT. Band edges are those of the unstrained bulk crystals in HSE06, plus any spin–orbit shift from r²SCAN in VASP, lined up by the atoms' potentials in each slab's middle, and followed to the interface along any field there.", "check_against_measurements": {"summary": "The barriers were compared with published measurements on 249 pairs, whatever face was measured and with a pair's two barriers related by its measured gap, and were 0.45 eV off for electrons and 0.53 for holes (root mean square), with the largest misses on wide gaps. Their differences between two substrates under one metal beat predicting none, though for electrons only narrowly without the gaps of over 5 eV, but those between two metals on one substrate didn't: they were 0.44 eV off against 0.38, though 70% of those measured at 0.2 eV or more had the right sign. The works were compared with those of 62 pairs, mostly from liquid drops on ceramics or glass and then raised by 28% (the median by which the solid metals' calculated surface energies exceed their liquids' measured surface tensions), and were 0.76 J/m² too high on average, most of all on nitrides, SiC and diamond, and their differences were worse than predicting none (1.04 against 0.54 J/m²). The dipole is unchecked. Where two metals' barriers were calculated to differ by 0.65 eV or more, the measured difference was typically a third of that, so a ranking of metals is the calculation's, and may not hold in real contacts. The 25 electron barriers that were calculated at 0.6 eV or less, with 1.5 eV or more for holes, were 0.5 eV too low on average. About a fifth of the library was added after this comparison: most of its magnets, ordered alloys and semimetals, every crystal of over 24 atoms, and those with Pr, Nd or a noble gas. Eleven electron barriers with those metals, seven of them Cr's, were then 0.77 eV off, or 0.43 without Cr on BN, which was 2.2 eV too low. Three more were stopped unfinished.", "properties": {"electron barrier": {"bar": "missed, with an error in a change of substrate of 0.63 eV, against a bar of 0.40 and 1.31 for predicting no change", "least_change_taken_as_resolved": "0.65 eV"}, "hole barrier": {"bar": "missed, with an error in a change of substrate of 0.80 eV, against a bar of 0.40 and 1.71 for predicting no change", "least_change_taken_as_resolved": "0.8 eV"}}, "failed": {"a barrier's change between two metals on one substrate": "an error of 0.44 eV, against a bar of 0.40 and 0.38 for predicting no change", "work of separation": "an error in a change of 1.04 J/m², against a bar of 0.45 and 0.54 for predicting no change"}}, "known_limit": "Against measurements of liquid metals on crystals with a gap, this method's works of separation did worse than predicting no change. They are those of ideal, clean faces, and can be many times the measured ones, above all on diamond, SiC and nitrides.", "warnings": ["Nothing tests how far the two crystals would react in time, or whether this interface could be grown. Other faces, endings or oxygen contents can give very different values."], "caution": "Some of these results are doubtful; see the notes after them.", "substrate": {"formula": "IrAs3", "space_group": "Im-3", "lattice_lengths_A": [8.492, 8.492, 8.492], "face": "(100)", "cells_in_the_ending": 1, "outer_planes_before_relaxing": "As₂, As₄ at 1.3 Å, Ir₄ at 2.1 Å, As₄ at 3.0 Å (the cut goes through a plane of As₄, and leaves it partly filled, with As₂)", "on_the_relaxed_bare_face": "each element's outermost atom lies at a depth of 0.0 Å for As and 1.6 Å for Ir", "hse06_gap_eV": 0.73, "r2scan_rvv10_gap_without_spin_orbit_coupling_eV": 0.4, "spin_orbit_coupling_included": true, "bare_ionisation_energy_eV": 4.76, "bare_electron_affinity_eV": 4.03}, "film": {"formula": "Pd", "space_group": "Fm-3m", "lattice_lengths_A": [3.897, 3.897, 3.897], "face": "(100)", "cells_in_the_ending": 1, "outer_planes_before_relaxing": "Pd, Pd at 1.9 Å", "note": "The lattice lengths are the unstrained crystal's, and the bare levels the strained film's.", "bare_work_function_eV": 5.1}, "fit": "9 cells of Pd(100) on 1 of IrAs₃(100), with [01-1] along [001], in 72.1 Å² and 150 atoms; the film is strained by +2.7% and +2.7% in the plane and −4.3% along its normal", "values": {"electron_barrier_eV": 1.07, "hole_barrier_eV": -0.34, "work_of_separation_J_per_m2": 3.31, "shortest_distance_across_A": 2.31, "interface_dipole_eV": 0.0}, "standard_errors": {"electron_barrier_eV": 0.34, "hole_barrier_eV": 0.34, "interface_dipole_eV": 0.34}, "definitions": {"electron_barrier_eV": "The substrate's conduction edge less the Fermi level.", "hole_barrier_eV": "The Fermi level less the substrate's valence edge.", "work_of_separation_J_per_m2": "The energy to part the interface into two relaxed slabs, with the film still strained.", "shortest_distance_across_A": "The shortest distance between an atom of the substrate and one of the film.", "interface_dipole_eV": "How far joining raises the film's levels against the substrate's, from where a common vacuum level puts them.", "standard_errors": "Rough allowances for tied endings, a field in a slab, charge in r²SCAN's bands or a semimetal's gap on the k-mesh. They aren't statistical, and leave out the method's own error."}, "search": ["the learned potential PET-MAD, with D3's dispersion, relaxed 32 placings, and has a work of separation of 3.46 J/m² for this one", "IrAs₃ ends, before relaxing and in one cell of its face, in As₂, As₄ at 1.3 Å, Ir₄ at 2.1 Å, As₄ at 3.0 Å (the cut goes through a plane of As₄, and leaves it partly filled, with As₂)"], "other_endings": [], "bonding": "shortest distance across 2.31 Å (Pd–As, the film's atom first); contacts within 1.17 times their covalent radii and 0.7 Å of both atoms' shortest: Pd–As 26.3 per nm² at 2.31–2.81 Å, Pd–Ir 6.9 per nm² at 2.81–2.96 Å", "structure": {"cell_A": [[8.492, 0.0, 0.0], [0.0, 8.492, 0.0], [0.0, 0.0, 50.4]], "symbols": "As As As As As As Ir Ir Ir Ir As As As As As As As As As As As As Ir Ir Ir Ir As As As As As As As As As As As As Ir Ir Ir Ir As As As As As As As As As As As As Ir Ir Ir Ir As As As As As As As As As As As As Ir Ir Ir Ir As As As As As As As As As As As As Ir Ir Ir Ir As As As As As As Pd Pd Pd Pd Pd Pd Pd Pd Pd Pd Pd Pd Pd Pd Pd Pd Pd Pd Pd Pd Pd Pd Pd Pd Pd Pd Pd Pd Pd Pd Pd Pd Pd Pd Pd Pd Pd Pd Pd Pd Pd Pd Pd Pd Pd Pd Pd Pd Pd Pd Pd Pd Pd Pd", "substrate_atoms": 96, "positions_from_the_learned_potential_A": [[7.37, 2.92, 7.42], [1.12, 2.93, 7.42], [3.05, 8.48, 8.77], [5.44, 8.48, 8.77], [4.24, 5.4, 9.07], [4.24, 3.11, 9.16], [2.17, 6.41, 9.66], [6.36, 2.11, 9.56], [6.32, 6.41, 9.66], [2.13, 2.11, 9.56], [8.49, 7.28, 10.37], [8.49, 1.24, 10.37], [1.26, 4.26, 10.38], [7.23, 4.26, 10.38], [3.0, 7.23, 11.7], [5.48, 1.28, 11.69], [5.49, 7.22, 11.7], [3.01, 1.28, 11.69], [7.21, 4.24, 12.87], [1.28, 4.24, 12.87], [0.0, 1.23, 12.96], [0.0, 7.26, 12.96], [6.37, 2.12, 13.79], [2.12, 6.37, 13.79], [2.12, 2.12, 13.79], [6.37, 6.37, 13.79], [4.25, 3.01, 14.62], [4.25, 5.48, 14.62], [5.54, 0.0, 14.68], [2.95, 0.0, 14.68], [7.26, 2.95, 15.91], [1.23, 5.54, 15.91], [1.23, 2.95, 15.91], [7.26, 5.54, 15.91], [2.95, 0.0, 17.14], [5.54, 0.0, 17.14], [4.25, 5.48, 17.2], [4.25, 3.01, 17.2], [2.12, 6.37, 18.03], [6.37, 2.12, 18.03], [6.37, 6.37, 18.03], [2.12, 2.12, 18.03], [0.0, 7.26, 18.86], [0.0, 1.23, 18.86], [1.29, 4.25, 18.92], [7.2, 4.25, 18.92], [3.01, 7.2, 20.16], [5.48, 1.29, 20.16], [5.48, 7.2, 20.16], [3.01, 1.29, 20.16], [7.2, 4.25, 21.39], [1.29, 4.25, 21.39], [0.0, 1.23, 21.45], [0.0, 7.26, 21.45], [6.37, 2.12, 22.28], [2.12, 6.37, 22.28], [2.12, 2.12, 22.28], [6.37, 6.37, 22.28], [4.25, 3.01, 23.11], [4.25, 5.48, 23.11], [5.54, 0.0, 23.17], [2.95, 8.49, 23.17], [7.26, 2.95, 24.4], [1.23, 5.54, 24.4], [1.23, 2.95, 24.4], [7.26, 5.54, 24.4], [2.95, 0.0, 25.64], [5.54, 0.0, 25.64], [4.25, 5.48, 25.7], [4.25, 3.01, 25.7], [2.12, 6.37, 26.53], [6.37, 2.12, 26.53], [6.37, 6.37, 26.53], [2.12, 2.12, 26.53], [0.0, 7.26, 27.33], [8.49, 1.23, 27.32], [1.26, 4.24, 27.36], [7.18, 4.25, 27.44], [3.03, 7.21, 28.62], [5.49, 1.3, 28.67], [5.5, 7.21, 28.66], [3.01, 1.29, 28.65], [7.22, 4.25, 29.93], [1.27, 4.2, 29.79], [0.0, 1.2, 29.89], [0.01, 7.25, 29.88], [6.39, 2.1, 30.73], [2.13, 6.35, 30.68], [2.1, 2.08, 30.71], [6.4, 6.4, 30.72], [4.22, 3.04, 31.32], [4.27, 5.44, 31.27], [6.04, 8.48, 31.86], [2.74, 8.46, 31.77], [1.07, 4.9, 32.56], [7.06, 4.33, 33.71], [6.1, 7.54, 42.98], [4.68, 0.47, 41.15], [6.09, 7.54, 39.3], [4.67, 0.45, 37.5], [6.08, 7.48, 35.55], [4.42, 0.16, 33.57], [0.43, 7.54, 42.98], [7.51, 0.47, 41.15], [0.43, 7.54, 39.3], [7.53, 0.44, 37.45], [0.42, 7.56, 35.52], [7.3, 0.61, 33.77], [3.27, 7.54, 42.98], [1.85, 0.47, 41.15], [3.26, 7.54, 39.3], [1.81, 0.51, 37.43], [3.27, 7.57, 35.72], [1.57, 0.62, 33.69], [6.1, 4.71, 42.98], [4.68, 6.13, 41.15], [6.09, 4.71, 39.3], [4.67, 6.12, 37.48], [6.09, 4.66, 35.77], [5.08, 5.85, 33.48], [0.43, 4.71, 42.98], [7.51, 6.13, 41.15], [0.43, 4.71, 39.3], [7.57, 6.14, 37.43], [0.52, 4.75, 35.21], [7.87, 6.55, 33.15], [3.27, 4.71, 42.98], [1.85, 6.13, 41.15], [3.26, 4.71, 39.3], [1.82, 6.09, 37.4], [3.35, 4.73, 35.47], [2.4, 6.53, 33.53], [6.1, 1.88, 42.98], [4.68, 3.3, 41.15], [6.09, 1.88, 39.3], [4.62, 3.28, 37.49], [6.08, 1.86, 35.75], [5.2, 2.83, 33.49], [0.43, 1.88, 42.98], [7.51, 3.3, 41.15], [0.43, 1.88, 39.3], [7.58, 3.31, 37.49], [0.38, 2.02, 35.52], [8.43, 2.68, 32.56], [3.27, 1.88, 42.98], [1.85, 3.3, 41.15], [3.26, 1.88, 39.3], [1.85, 3.35, 37.37], [3.31, 1.86, 35.56], [2.49, 3.19, 33.4]], "relaxed_positions_A": [[7.37, 2.92, 7.42], [1.12, 2.93, 7.42], [3.05, 8.48, 8.77], [5.44, 8.48, 8.77], [4.24, 5.4, 9.07], [4.24, 3.11, 9.16], [2.17, 6.41, 9.66], [6.36, 2.11, 9.56], [6.32, 6.41, 9.66], [2.13, 2.11, 9.56], [8.49, 7.28, 10.37], [8.49, 1.24, 10.37], [1.26, 4.26, 10.38], [7.23, 4.26, 10.38], [3.0, 7.23, 11.7], [5.48, 1.28, 11.69], [5.49, 7.22, 11.7], [3.01, 1.28, 11.69], [7.21, 4.24, 12.87], [1.28, 4.24, 12.87], [0.0, 1.23, 12.96], [0.0, 7.26, 12.96], [6.37, 2.12, 13.79], [2.12, 6.37, 13.79], [2.12, 2.12, 13.79], [6.37, 6.37, 13.79], [4.25, 3.01, 14.62], [4.25, 5.48, 14.62], [5.54, 0.0, 14.68], [2.95, 0.0, 14.68], [7.26, 2.95, 15.91], [1.23, 5.54, 15.91], [1.23, 2.95, 15.91], [7.26, 5.54, 15.91], [2.95, 0.0, 17.14], [5.54, 0.0, 17.14], [4.25, 5.48, 17.2], [4.25, 3.01, 17.2], [2.12, 6.37, 18.03], [6.37, 2.12, 18.03], [6.37, 6.37, 18.03], [2.12, 2.12, 18.03], [0.0, 7.26, 18.86], [0.0, 1.23, 18.86], [1.29, 4.25, 18.92], [7.2, 4.25, 18.92], [3.01, 7.2, 20.16], [5.48, 1.29, 20.16], [5.48, 7.2, 20.16], [3.01, 1.29, 20.16], [7.2, 4.25, 21.39], [1.29, 4.25, 21.39], [0.0, 1.23, 21.45], [0.0, 7.26, 21.45], [6.37, 2.12, 22.28], [2.12, 6.37, 22.28], [2.12, 2.12, 22.28], [6.37, 6.37, 22.28], [4.25, 3.01, 23.11], [4.25, 5.48, 23.11], [5.54, 0.0, 23.17], [2.95, 8.49, 23.17], [7.26, 2.95, 24.4], [1.23, 5.54, 24.4], [1.23, 2.95, 24.4], [7.26, 5.54, 24.4], [2.95, 0.0, 25.64], [5.54, 0.0, 25.64], [4.25, 5.48, 25.7], [4.25, 3.01, 25.7], [2.12, 6.37, 26.53], [6.37, 2.12, 26.53], [6.37, 6.37, 26.53], [2.12, 2.12, 26.53], [0.0, 7.26, 27.34], [8.49, 1.23, 27.33], [1.27, 4.25, 27.39], [7.2, 4.25, 27.45], [3.03, 7.21, 28.64], [5.49, 1.3, 28.66], [5.5, 7.21, 28.66], [3.01, 1.29, 28.65], [7.24, 4.26, 29.95], [1.29, 4.22, 29.84], [0.01, 1.22, 29.89], [0.03, 7.27, 29.91], [6.4, 2.1, 30.71], [2.15, 6.36, 30.71], [2.12, 2.09, 30.72], [6.41, 6.43, 30.73], [4.24, 3.05, 31.34], [4.3, 5.46, 31.31], [6.0, 8.51, 31.84], [2.75, 8.49, 31.78], [1.03, 4.91, 32.57], [7.02, 4.29, 33.74], [6.07, 7.52, 43.05], [4.66, 0.44, 41.21], [6.07, 7.52, 39.37], [4.66, 0.42, 37.56], [6.05, 7.45, 35.6], [4.4, 0.12, 33.58], [0.41, 7.52, 43.05], [7.49, 0.44, 41.21], [0.41, 7.52, 39.37], [7.52, 0.41, 37.51], [0.4, 7.55, 35.58], [7.28, 0.58, 33.76], [3.24, 7.52, 43.05], [1.83, 0.44, 41.21], [3.24, 7.52, 39.37], [1.8, 0.5, 37.49], [3.25, 7.54, 35.78], [1.56, 0.61, 33.71], [6.07, 4.69, 43.05], [4.66, 6.1, 41.21], [6.07, 4.69, 39.37], [4.65, 6.09, 37.55], [6.06, 4.62, 35.82], [4.99, 5.8, 33.58], [0.41, 4.69, 43.05], [7.49, 6.1, 41.21], [0.41, 4.69, 39.37], [7.53, 6.11, 37.49], [0.45, 4.73, 35.32], [7.81, 6.5, 33.21], [3.24, 4.69, 43.05], [1.83, 6.1, 41.21], [3.24, 4.69, 39.37], [1.79, 6.08, 37.47], [3.3, 4.7, 35.56], [2.35, 6.52, 33.58], [6.07, 1.86, 43.05], [4.66, 3.27, 41.21], [6.07, 1.85, 39.37], [4.6, 3.25, 37.55], [6.07, 1.81, 35.79], [5.16, 2.79, 33.55], [0.41, 1.86, 43.05], [7.49, 3.27, 41.21], [0.41, 1.85, 39.37], [7.54, 3.27, 37.55], [0.37, 1.98, 35.58], [8.4, 2.67, 32.6], [3.24, 1.86, 43.05], [1.83, 3.27, 41.21], [3.24, 1.85, 39.37], [1.83, 3.32, 37.45], [3.29, 1.84, 35.59], [2.46, 3.22, 33.42]], "largest_force_eV_per_A": 0.031}, "notes_on_the_results": {"warnings": ["Alone, the slab of IrAs₃ has states deep in its gap, as a face that isn't fully reconstructed does. Its bare levels, the dipole and the work may therefore be far from a real surface's, and so may the line-up where the crystals hardly bond.", "The Fermi level has reached r²SCAN's own valence band, whose carriers hold it back, so the barriers are less sure. The edges are read just behind the relaxed atoms.", "A negative barrier's size isn't reliable, since the edges were corrected after the charge had settled, and the k-mesh misses the band's extremum. It means that there is little or no barrier, and that the other is about the gap.", "The joined cell has rearranged, moving an atom of As in IrAs₃ by 1.5 Å and an atom of Pd in Pd by 1.6 Å, and another search could end elsewhere.", "The crystals have begun to react or mix, and the values include that. These atoms have lost at least half of their shortest bonds to their own crystal, and are bonded to the other: 1 As of IrAs₃ (from Ir to Pd).", "Alone, the slab of IrAs₃ has rearranged, moving an atom of As by 1.4 Å. Its bare levels are that slab's, and the work is measured against it."]}, "run_times": ["structure search with the learned potential PET-MAD and D3 (150 atoms): 583 s on 16 vCPUs (AMD EPYC).", "r²SCAN+rVV10 potentials and edges of a bulk crystal in our DFT code (16 atoms): 7 s on 16 vCPUs (AMD EPYC).", "HSE06 band edges of a bulk crystal in our DFT code (16 atoms): 31 s on 16 vCPUs (AMD EPYC).", "r²SCAN+rVV10 relaxation of a slab in our DFT code, 3 runs (54 to 150 atoms): 60 to 922 s each on 16 vCPUs (Intel Xeon).", "r²SCAN+rVV10 single point of a slab in our DFT code, 3 runs (54 to 150 atoms): 95 to 801 s each on 16 vCPUs (Intel Xeon)."]}